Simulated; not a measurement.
{"formula": "Na8SnP4", "space_group": "Fd-3m", "property": "Bader charges", "method": {"name": "r²SCAN, with Bader's analysis of the density", "program": "our DFT code", "known_error": "In our tests on over 100 crystals, our DFT code's and VASP's mean charges of an element differed by 0.01 e in the median, and by about 0.3 e at most, in perchlorates, where our DFT code's match a calculation with all the electrons."}, "notes": ["A Bader charge is not an oxidation state: in a salt it's usually smaller, and in an alloy it also counts how the atoms share the space.", "Our own script averages the atoms' charges, and gives any maximum of the density on a bond between two like atoms of a non-metal or metalloid to those atoms.", "The values leave out spin–orbit coupling."], "structure": {"origin_choice": 2, "cell": {"a": 13.6}, "sites": [["Na", "16c", 0, 0, 0], ["Na", "48f", 0.4005, 0.125, 0.125], ["Sn", "8a", 0.125, 0.125, 0.125], ["P", "32e", 0.2334, 0.2334, 0.2334]], "relaxed_in": "r²SCAN", "starting_structure": "a guess, made by putting other elements into another crystal's structure, and relaxing or resizing it with learned potentials"}, "values": {"mean_charges_e": {"Na": 0.81, "Sn": 0.73, "P": -1.8}, "mean_basin_volumes_Å3": {"Na": 11.0, "Sn": 20.7, "P": 50.0}}, "ground_state": {"method": "r²SCAN", "program": "our DFT code", "energy_above_hull_meV_per_atom": 0, "magnetic_order": "none"}, "notes_on_the_results": {"notes": ["The remaining notes are on the crystal's structure and ground state.", "At its size, the gap in r²SCAN is typically 20 to 40% too narrow, by our tests, and can be under half the real one."]}, "run_times": {"this_property": ["Our DFT code, r²SCAN single point with Bader charges (26 atoms, 4×4×4 k-mesh): 27 s on 4 vCPUs (Intel Xeon)."]}}